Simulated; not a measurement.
{"series": "A free film of α (corundum, R-3c) Al2O3 with (10-10) faces, 12 layers of cations thick, at its crystal's own lattice, with n × (O replaced by 2 F) on each face of the cell", "what_changes": "the number n", "about": "These values are gathered from the members' own records, and the series may have further members that aren't given here. A pair of members is compared in the methods that have both. The methods disagree on it if two put it in opposite orders, each by more than any stated margin, and it's otherwise too close to tell if one is within that margin. Signs are counted likewise. A percentage is null where the mean size is within the margin. Agreement between methods doesn't show that they're right.", "quantities": [{"quantity": "the mean surface energy of its two faces, against free HF and H2O at 0 K, in J/m²", "methods_and_checks": ["Single points, in VASP unless another code is named, on r²SCAN+rVV10 structures that the learned potential PET-MAD searched, at 0 K with static nuclei. One-shot HSE06 is HSE06's energy and levels on r²SCAN+rVV10's orbitals, without self-consistency. It hasn't been checked against measurements. A search with twice the effort, from another seed, found a lower form, by over 0.02 J/m², in 3 of 34 films with an ending or moved ions that keep their phase. The largest gain was 0.09 J/m², or 8% of their mean surface energy. The records give the forms so found, but a film with no such start may have missed as much."], "members": [{"member": "n = 2", "r²SCAN+rVV10": 1.194, "r²SCAN": 0.98, "PBEsol": 1.022, "LDA": 1.123}, {"member": "n = 3", "note": "It was cut through a plane of cations, which left at least one face grooved or stepped, with its outer plane only partly filled. Its layers here are equal groups of cations in order of their heights as cut, and one may span two planes. Its faces have since rearranged, and a cation has moved by 2.5 Å. The bare film that its change counts from lies on another cut of the crystal, so that change includes rearranging the film from one cut to the other.", "r²SCAN+rVV10": 0.467, "r²SCAN": 0.259, "PBEsol": 0.371, "LDA": 0.414}], "agreement": {"margin": 0.02, "all methods": {"on_each_member's_sign": {"agree": 2, "disagree": 0}, "on_each_pair's_order": {"agree": 1, "disagree": 0}}, "r²SCAN against r²SCAN+rVV10": {"on_each_member's_sign": {"agree": 2, "disagree": 0}, "on_each_pair's_order": {"agree": 1, "disagree": 0}, "mean_difference": -0.211, "mean_absolute_difference_as_percent_of_the_mean_size": 25.4, "mean_absolute_difference_in_changes_between_members_as_percent_of_their_mean_size": 0.8}, "PBEsol against r²SCAN+rVV10": {"on_each_member's_sign": {"agree": 2, "disagree": 0}, "on_each_pair's_order": {"agree": 1, "disagree": 0}, "mean_difference": -0.134, "mean_absolute_difference_as_percent_of_the_mean_size": 16.1, "mean_absolute_difference_in_changes_between_members_as_percent_of_their_mean_size": 10.5}, "LDA against r²SCAN+rVV10": {"on_each_member's_sign": {"agree": 2, "disagree": 0}, "on_each_pair's_order": {"agree": 1, "disagree": 0}, "mean_difference": -0.062, "mean_absolute_difference_as_percent_of_the_mean_size": 7.5, "mean_absolute_difference_in_changes_between_members_as_percent_of_their_mean_size": 2.5}}}, {"quantity": "the film's energy over the compound's usual crystal, against free HF and H2O at 0 K, in meV per cation", "methods_and_checks": ["Single points, in VASP unless another code is named, on r²SCAN+rVV10 structures that the learned potential PET-MAD searched, at 0 K with static nuclei. One-shot HSE06 is HSE06's energy and levels on r²SCAN+rVV10's orbitals, without self-consistency. It hasn't been checked against measurements. A search with twice the effort, from another seed, found a lower form, by over 0.02 J/m², in 3 of 34 films with an ending or moved ions that keep their phase. The largest gain was 0.09 J/m², or 8% of their mean surface energy. The records give the forms so found, but a film with no such start may have missed as much."], "members": [{"member": "n = 2", "r²SCAN+rVV10": 191.2, "r²SCAN": 156.9, "PBEsol": 163.7, "LDA": 179.8}, {"member": "n = 3", "note": "It was cut through a plane of cations, which left at least one face grooved or stepped, with its outer plane only partly filled. Its layers here are equal groups of cations in order of their heights as cut, and one may span two planes. Its faces have since rearranged, and a cation has moved by 2.5 Å. The bare film that its change counts from lies on another cut of the crystal, so that change includes rearranging the film from one cut to the other.", "r²SCAN+rVV10": 74.8, "r²SCAN": 41.4, "PBEsol": 59.5, "LDA": 66.3}], "agreement": {"margin": 3.0, "all methods": {"on_each_member's_sign": {"agree": 2, "disagree": 0}, "on_each_pair's_order": {"agree": 1, "disagree": 0}}, "r²SCAN against r²SCAN+rVV10": {"on_each_member's_sign": {"agree": 2, "disagree": 0}, "on_each_pair's_order": {"agree": 1, "disagree": 0}, "mean_difference": -33.8, "mean_absolute_difference_as_percent_of_the_mean_size": 25.5, "mean_absolute_difference_in_changes_between_members_as_percent_of_their_mean_size": 0.8}, "PBEsol against r²SCAN+rVV10": {"on_each_member's_sign": {"agree": 2, "disagree": 0}, "on_each_pair's_order": {"agree": 1, "disagree": 0}, "mean_difference": -21.4, "mean_absolute_difference_as_percent_of_the_mean_size": 16.1, "mean_absolute_difference_in_changes_between_members_as_percent_of_their_mean_size": 10.5}, "LDA against r²SCAN+rVV10": {"on_each_member's_sign": {"agree": 2, "disagree": 0}, "on_each_pair's_order": {"agree": 1, "disagree": 0}, "mean_difference": -9.95, "mean_absolute_difference_as_percent_of_the_mean_size": 7.5, "mean_absolute_difference_in_changes_between_members_as_percent_of_their_mean_size": 2.5}}}, {"quantity": "the energy of the change from the bare film, against free HF and H2O at 0 K, in eV for each (O replaced by 2 F)", "methods_and_checks": ["Single points, in VASP unless another code is named, on r²SCAN+rVV10 structures that the learned potential PET-MAD searched, at 0 K with static nuclei. One-shot HSE06 is HSE06's energy and levels on r²SCAN+rVV10's orbitals, without self-consistency. It hasn't been checked against measurements. A search with twice the effort, from another seed, found a lower form, by over 0.02 J/m², in 3 of 34 films with an ending or moved ions that keep their phase. The largest gain was 0.09 J/m², or 8% of their mean surface energy. The records give the forms so found, but a film with no such start may have missed as much."], "members": [{"member": "n = 2", "r²SCAN+rVV10": -2.816, "r²SCAN": -2.729, "PBEsol": -2.446, "LDA": -2.834}, {"member": "n = 3", "note": "It was cut through a plane of cations, which left at least one face grooved or stepped, with its outer plane only partly filled. Its layers here are equal groups of cations in order of their heights as cut, and one may span two planes. Its faces have since rearranged, and a cation has moved by 2.5 Å. The bare film that its change counts from lies on another cut of the crystal, so that change includes rearranging the film from one cut to the other.", "r²SCAN+rVV10": -2.808, "r²SCAN": -2.743, "PBEsol": -2.465, "LDA": -2.797}], "agreement": {"margin": 0.03, "all methods": {"on_each_member's_sign": {"agree": 2, "disagree": 0}, "on_each_pair's_order": {"agree": 0, "disagree": 0, "too_close_to_tell": 1}}, "r²SCAN against r²SCAN+rVV10": {"on_each_member's_sign": {"agree": 2, "disagree": 0}, "on_each_pair's_order": {"agree": 0, "disagree": 0, "too_close_to_tell": 1}, "mean_difference": 0.076, "mean_absolute_difference_as_percent_of_the_mean_size": 2.7, "mean_absolute_difference_in_changes_between_members_as_percent_of_their_mean_size": null}, "PBEsol against r²SCAN+rVV10": {"on_each_member's_sign": {"agree": 2, "disagree": 0}, "on_each_pair's_order": {"agree": 0, "disagree": 0, "too_close_to_tell": 1}, "mean_difference": 0.356, "mean_absolute_difference_as_percent_of_the_mean_size": 12.7, "mean_absolute_difference_in_changes_between_members_as_percent_of_their_mean_size": null}, "LDA against r²SCAN+rVV10": {"on_each_member's_sign": {"agree": 2, "disagree": 0}, "on_each_pair's_order": {"agree": 0, "disagree": 0, "too_close_to_tell": 1}, "mean_difference": -0.0035, "mean_absolute_difference_as_percent_of_the_mean_size": 0.5, "mean_absolute_difference_in_changes_between_members_as_percent_of_their_mean_size": null}}}, {"quantity": "the mean surface stress, in N/m", "methods_and_checks": ["Single points, in VASP unless another code is named, on r²SCAN+rVV10 structures that the learned potential PET-MAD searched, at 0 K with static nuclei. One-shot HSE06 is HSE06's energy and levels on r²SCAN+rVV10's orbitals, without self-consistency. It hasn't been checked against measurements. A search with twice the effort, from another seed, found a lower form, by over 0.02 J/m², in 3 of 34 films with an ending or moved ions that keep their phase. The largest gain was 0.09 J/m², or 8% of their mean surface energy. The records give the forms so found, but a film with no such start may have missed as much."], "members": [{"member": "n = 2", "r²SCAN+rVV10": -1.26}, {"member": "n = 3", "note": "It was cut through a plane of cations, which left at least one face grooved or stepped, with its outer plane only partly filled. Its layers here are equal groups of cations in order of their heights as cut, and one may span two planes. Its faces have since rearranged, and a cation has moved by 2.5 Å. The bare film that its change counts from lies on another cut of the crystal, so that change includes rearranging the film from one cut to the other.", "r²SCAN+rVV10": -0.86}]}]}